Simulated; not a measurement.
{"formula": "RbVOF4", "space_group": "P2_1/c", "property": "Bader charges", "method": {"name": "r²SCAN, with Bader's analysis of the density", "program": "our DFT code", "known_error": "In our tests on over 100 crystals, our DFT code's and VASP's mean charges of an element differed by 0.01 e in the median, and by about 0.3 e at most, in perchlorates, where our DFT code's match a calculation with all the electrons."}, "notes": ["Sites are numbered by element in the order of the structure's list, and are given only where an element's atoms differ by 0.05 e or more.", "A Bader charge is not an oxidation state: in a salt it's usually smaller, and in an alloy it also counts how the atoms share the space.", "Our own script averages the atoms' charges, and gives any maximum of the density on a bond between two like atoms of a non-metal or metalloid to those atoms.", "The remaining notes are on the crystal's structure and ground state.", "In a chromate or an alkali metal's vanadate, the gap in r²SCAN can be too wide, as four were by 15 to 23% in our tests."], "structure": {"cell": {"a": 5.761, "b": 13.725, "c": 5.529, "beta": 94.6}, "sites": [["Rb", "4e", 0.2357, 0.1186, 0.0006], ["V", "4e", 0.2881, 0.6446, 0.9971], ["O", "4e", 0.216, 0.5795, 0.2131], ["F", "4e", 0.0282, 0.7136, 0.9162], ["F", "4e", 0.217, 0.5678, 0.7371], ["F", "4e", 0.4048, 0.7472, 0.6667], ["F", "4e", 0.4107, 0.1123, 0.5206]], "relaxed_in": "r²SCAN", "starting_structure": "a guess, made by putting other elements into another crystal's structure, and relaxing or resizing it with learned potentials"}, "values": {"mean_charges_e": {"Rb": 0.94, "V": 2.46, "O": -0.72, "F": -0.67}, "charges_of_unlike_sites_e": {"F1": -0.65, "F2": -0.66, "F3": -0.7, "F4": -0.65}, "mean_basin_volumes_Å3": {"Rb": 25.7, "V": 6.3, "O": 17.8, "F": 14.7}}, "ground_state": {"method": "r²SCAN", "program": "our DFT code", "energy_above_hull_meV_per_atom": 0, "magnetic_order": "none"}, "run_times": {"this_property": ["Our DFT code, r²SCAN single point with Bader charges (28 atoms, 100 k-points): 22 s on 16 vCPUs (Intel Xeon)."]}}